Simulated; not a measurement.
{"formula": "Cs13Rb", "space_group": "R-3", "property": "Bader charges", "method": {"name": "r²SCAN, with Bader's analysis of the density", "program": "our DFT code", "known_error": "In our tests on over 100 crystals, our DFT code's and VASP's mean charges of an element differed by 0.01 e in the median, and by about 0.3 e at most, in perchlorates, where our DFT code's match a calculation with all the electrons."}, "notes": ["Sites are numbered by element in the order of the structure's list, and are given only where an element's atoms differ by 0.05 e or more.", "A Bader charge is not an oxidation state: in a salt it's usually smaller, and in an alloy it also counts how the atoms share the space.", "Our own script averages the atoms' charges, and gives any maximum of the density on a bond between two like atoms of a non-metal or metalloid to those atoms.", "Electrons between the atoms, as in an electride, count as an atom's unless the density has a maximum there."], "caution": "The crystal's structure or ground state is in some doubt; see the notes after the results.", "values": {"mean_charges_e": {"Cs": 0.06, "Rb": -0.74}, "charges_of_unlike_sites_e": {"Cs1": -0.03, "Cs2": 0.05, "Cs3": 0.09}, "mean_basin_volumes_Å3": {"Cs": 117.7, "Rb": 173.9}, "electrons_outside_the_atoms_per_formula_unit": 0.05}, "structure": {"cell": {"a": 14.827, "c": 26.92}, "sites": [["Cs", "3a", 0, 0, 0], ["Cs", "18f", 0.049, 0.2352, 0.6644], ["Cs", "18f", 0.05, 0.2421, 0.1668], ["Rb", "3b", 0, 0, 0.5]], "relaxed_in": "r²SCAN", "starting_structure": "a guess, made by putting other elements into another crystal's structure, and relaxing or resizing it with learned potentials"}, "ground_state": {"method": "r²SCAN", "program": "our DFT code", "energy_above_hull_meV_per_atom": 9, "magnetic_order": "none", "kind_of_order_is_decided_in_this_method": false}, "notes_on_the_results": {"notes": ["The density has maxima away from the nuclei, whose 0.05 electrons per formula unit belong to no atom.", "The remaining notes are on the crystal's structure and ground state.", "The crystal's relaxation began in space group R3 with 14 atoms in the primitive cell, and ended within 0.03 Å of the higher symmetry of space group R-3.", "A rougher run with a net moment of 2 μB held in the primitive cell lay 6.8 meV per atom lower, so a state with moments probably lies lower."]}, "run_times": {"this_property": ["Our DFT code, r²SCAN single point with Bader charges (14 atoms, 4×4×4 k-mesh): 21 s on 16 vCPUs (Intel Xeon)."]}}